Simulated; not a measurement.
{"series": "Ordered monolayers: R = 12,12,12-trifluorododecyl; bare Rh(111); 3.22 molecules per nm²", "what_changes": "the head", "about": "These values are gathered from the members' own records, and the series may have further members that aren't given here. A pair of members is compared in the methods that have both. The methods disagree on it if two put it in opposite orders, each by more than any stated margin, and it's otherwise too close to tell if one is within that margin. Signs are counted likewise. A percentage is null where the mean size is within the margin. Agreement between methods doesn't show that they're right.", "quantities": [{"quantity": "the energy of the equation, per molecule, in eV", "methods_and_checks": ["Plane-wave PAW DFT in VASP 6.6.1, at 0 K with no vibrations. rev-vdW-DF2 relaxed the structures, and r²SCAN+rVV10, optB88-vdW and BEEF-vdW are single points on those. These calculations missed our marks against measured monolayers, as their changes of work function are off by 69 to 87%, mostly too negative, and their energies are unchecked. A second, harder search of 55 random layers found a packing over 0.1 eV lower for 3 of them, by up to 0.3 eV (16%). It moved their changes of work function, which depend strongly on the packing, by about 0.14 eV (12%) on average, and by up to 1.6 eV."], "members": [{"member": "R–COOH → RCOO* + ½ H₂", "rev-vdW-DF2": -1.75, "r²SCAN+rVV10": -1.98, "optB88-vdW": -2.26, "BEEF-vdW": -1.42}, {"member": "R–PO(OH)₂ → RPO₃H* + ½ H₂", "rev-vdW-DF2": -2.42, "r²SCAN+rVV10": -2.72, "optB88-vdW": -2.95, "BEEF-vdW": -1.91}, {"member": "R–SH → RS* + ½ H₂", "rev-vdW-DF2": -3.01, "r²SCAN+rVV10": -3.27, "optB88-vdW": -3.36, "BEEF-vdW": -2.33}], "agreement": {"margin": 0.1, "all methods": {"on_each_member's_sign": {"agree": 3, "disagree": 0}, "on_each_pair's_order": {"agree": 3, "disagree": 0}}, "r²SCAN+rVV10 against rev-vdW-DF2": {"on_each_member's_sign": {"agree": 3, "disagree": 0}, "on_each_pair's_order": {"agree": 3, "disagree": 0}, "mean_difference": -0.263, "mean_absolute_difference_as_percent_of_the_mean_size": 11.0, "mean_absolute_difference_in_changes_between_members_as_percent_of_their_mean_size": 5.6}, "optB88-vdW against rev-vdW-DF2": {"on_each_member's_sign": {"agree": 3, "disagree": 0}, "on_each_pair's_order": {"agree": 3, "disagree": 0}, "mean_difference": -0.463, "mean_absolute_difference_as_percent_of_the_mean_size": 19.4, "mean_absolute_difference_in_changes_between_members_as_percent_of_their_mean_size": 14.3}, "BEEF-vdW against rev-vdW-DF2": {"on_each_member's_sign": {"agree": 3, "disagree": 0}, "on_each_pair's_order": {"agree": 3, "disagree": 0}, "mean_difference": 0.507, "mean_absolute_difference_as_percent_of_the_mean_size": 21.2, "mean_absolute_difference_in_changes_between_members_as_percent_of_their_mean_size": 27.8}}}, {"quantity": "the change of work function, in eV", "methods_and_checks": ["Plane-wave PAW DFT in VASP 6.6.1, at 0 K with no vibrations. rev-vdW-DF2 relaxed the structures, and r²SCAN+rVV10, optB88-vdW and BEEF-vdW are single points on those. These calculations missed our marks against measured monolayers, as their changes of work function are off by 69 to 87%, mostly too negative, and their energies are unchecked. A second, harder search of 55 random layers found a packing over 0.1 eV lower for 3 of them, by up to 0.3 eV (16%). It moved their changes of work function, which depend strongly on the packing, by about 0.14 eV (12%) on average, and by up to 1.6 eV."], "members": [{"member": "R–COOH → RCOO* + ½ H₂", "rev-vdW-DF2": -0.79, "r²SCAN+rVV10": -0.73, "optB88-vdW": -0.75, "BEEF-vdW": -0.61}, {"member": "R–PO(OH)₂ → RPO₃H* + ½ H₂", "rev-vdW-DF2": -0.83, "r²SCAN+rVV10": -0.76, "optB88-vdW": -0.8, "BEEF-vdW": -0.64}, {"member": "R–SH → RS* + ½ H₂", "rev-vdW-DF2": -0.27, "r²SCAN+rVV10": -0.21, "optB88-vdW": -0.25, "BEEF-vdW": -0.1}], "agreement": {"margin": 0.3, "all methods": {"on_each_member's_sign": {"agree": 2, "disagree": 0, "too_close_to_tell": 1}, "on_each_pair's_order": {"agree": 2, "disagree": 0, "too_close_to_tell": 1}}, "r²SCAN+rVV10 against rev-vdW-DF2": {"on_each_member's_sign": {"agree": 2, "disagree": 0, "too_close_to_tell": 1}, "on_each_pair's_order": {"agree": 2, "disagree": 0, "too_close_to_tell": 1}, "mean_difference": 0.0633, "mean_absolute_difference_as_percent_of_the_mean_size": 10.1, "mean_absolute_difference_in_changes_between_members_as_percent_of_their_mean_size": 1.8}, "optB88-vdW against rev-vdW-DF2": {"on_each_member's_sign": {"agree": 2, "disagree": 0, "too_close_to_tell": 1}, "on_each_pair's_order": {"agree": 2, "disagree": 0, "too_close_to_tell": 1}, "mean_difference": 0.03, "mean_absolute_difference_as_percent_of_the_mean_size": 4.8, "mean_absolute_difference_in_changes_between_members_as_percent_of_their_mean_size": 3.6}, "BEEF-vdW against rev-vdW-DF2": {"on_each_member's_sign": {"agree": 2, "disagree": 0, "too_close_to_tell": 1}, "on_each_pair's_order": {"agree": 2, "disagree": 0, "too_close_to_tell": 1}, "mean_difference": 0.18, "mean_absolute_difference_as_percent_of_the_mean_size": 28.6, "mean_absolute_difference_in_changes_between_members_as_percent_of_their_mean_size": 3.6}}}]}